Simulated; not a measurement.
{"material": "amorphous As₁₇Ge₅Te₇₈", "family": "chalcogenide glasses", "design": {"Ge": 5, "As": 17, "Sb": 0, "Si": 0, "Ga": 0, "chalcogens": {"Te": 100}}, "nominal_atomic_percent": {"As": 17, "Ge": 5, "Te": 78.0}, "method": "One small cell of this glass, which a learned potential quenched from the melt. r²SCAN-D3 in the DFT code relaxed the atoms without spin, in a cell whose volume the potential had set, and HSE06 was run on the result. A gap lies between a cell's highest filled and lowest empty levels at Γ. The gap without tail states leaves about four orbitals per hundred atoms out of each band. The formation energy is from the elements' crystals, with no correction. The quench is many orders of magnitude faster than any real melt's, and the glass has no hydrogen or pores, so a deposited film may be denser or lighter. This composition may crystallise or unmix when it is really melted. In tests r²SCAN-D3 lowered the potential's resting cells by 20 to 75 meV/atom, so the potential's structures are approximate.", "check_against_measurements": "None of these values has been checked against measurements.", "atoms_in_the_cell": {"As": 14, "Ge": 4, "Te": 63}, "shows_crystalline_order": false, "formation_energy_ev_per_atom": 0.091, "r2scan_gap_ev": 0.741, "r2scan_gap_without_tail_states_ev": 1.02, "hse06_gap_ev": 1.121, "hse06_gap_without_tail_states_ev": 1.389, "relaxation": {"converged": true, "steps": 15, "energy_change_ev": -2.261, "largest_force_left_ev_per_angstrom": 0.056}, "structure_from_the_learned_potential": {"cubic_cell_side_angstrom": 14.107, "positions_angstrom": {"As": [[0.878, 12.099, 10.353], [4.581, 4.651, 13.976], [7.308, 1.266, 0.792], [10.245, 9.319, 11.074], [5.993, 5.272, 8.646], [6.545, 8.058, 2.707], [4.175, 10.118, 10.813], [9.67, 9.908, 0.851], [2.569, 2.034, 6.751], [8.327, 4.621, 9.234], [3.024, 3.797, 12.235], [2.109, 2.959, 9.059], [13.024, 1.215, 4.667], [12.481, 8.357, 10.567]], "Ge": [[13.066, 0.324, 8.138], [2.693, 6.109, 0.645], [3.206, 5.985, 11.11], [0.86, 9.38, 5.247]], "Te": [[8.857, 5.021, 1.587], [1.848, 12.457, 1.076], [3.249, 12.512, 11.386], [11.26, 11.59, 11.996], [6.529, 5.434, 3.036], [4.393, 3.673, 5.787], [13.395, 4.647, 11.103], [6.249, 8.083, 0.065], [2.119, 7.733, 12.739], [0.115, 5.367, 4.357], [4.417, 2.605, 10.342], [3.848, 13.963, 7.54], [9.234, 7.479, 7.319], [5.862, 10.695, 8.825], [13.023, 2.622, 6.929], [7.869, 3.511, 13.554], [12.462, 0.418, 14.04], [4.915, 0.727, 13.903], [1.234, 1.85, 3.502], [9.286, 2.003, 3.343], [12.825, 6.386, 0.461], [12.164, 6.848, 3.095], [13.898, 7.266, 6.369], [6.492, 7.239, 6.927], [1.122, 0.722, 13.909], [3.035, 9.872, 6.678], [7.128, 12.906, 9.92], [10.081, 5.431, 5.608], [10.633, 13.436, 8.54], [9.817, 0.125, 5.389], [13.915, 10.864, 12.476], [6.193, 11.709, 1.81], [12.227, 10.22, 1.535], [1.385, 9.144, 2.686], [4.382, 10.123, 0.375], [7.86, 2.255, 10.407], [6.522, 0.525, 7.054], [12.825, 9.849, 8.412], [2.159, 5.581, 8.73], [8.975, 13.767, 13.616], [11.869, 2.929, 3.027], [2.562, 13.478, 3.547], [4.055, 2.714, 1.554], [10.197, 10.662, 7.795], [13.211, 11.359, 5.226], [2.125, 9.242, 9.281], [7.087, 12.017, 12.612], [14.075, 0.523, 10.532], [9.16, 11.995, 3.882], [0.7, 12.926, 6.886], [9.938, 7.877, 13.26], [3.277, 7.159, 3.013], [7.408, 10.929, 5.809], [11.793, 6.103, 9.37], [9.169, 8.453, 2.992], [5.726, 6.689, 10.863], [5.015, 11.191, 4.335], [8.802, 3.378, 6.952], [11.211, 3.789, 12.597], [12.17, 12.944, 2.201], [10.616, 1.8, 10.658], [5.847, 1.662, 4.557], [0.659, 4.443, 0.922]]}}, "structure_relaxed_by_dft": {"cubic_cell_side_angstrom": 14.107, "positions_angstrom": {"As": [[0.803, 11.963, 10.17], [4.791, 4.63, 13.901], [7.327, 1.135, 0.917], [10.385, 8.944, 11.163], [5.929, 5.437, 8.673], [6.792, 8.25, 2.694], [4.075, 10.15, 10.645], [9.896, 9.88, 0.782], [2.146, 2.589, 6.736], [8.294, 4.856, 9.222], [3.11, 3.822, 12.261], [2.132, 3.192, 9.147], [12.915, 0.939, 4.866], [12.596, 8.072, 10.52]], "Ge": [[12.593, 0.123, 8.313], [2.909, 5.975, 0.681], [3.286, 6.041, 11.201], [0.805, 9.229, 5.193]], "Te": [[8.975, 4.841, 1.851], [1.795, 12.262, 1.109], [3.179, 12.583, 11.062], [11.39, 11.229, 12.015], [6.666, 5.633, 3.128], [4.073, 4.04, 5.609], [13.467, 4.532, 11.156], [6.618, 8.386, 0.097], [2.239, 7.725, 12.941], [0.421, 5.357, 4.114], [4.413, 2.593, 10.329], [3.274, 0.238, 7.169], [9.265, 7.43, 7.273], [6.1, 10.525, 8.902], [12.63, 2.419, 7.04], [8.093, 3.353, 13.792], [12.615, 0.069, 13.515], [5.165, 0.644, 13.633], [1.11, 1.641, 3.683], [9.158, 2.124, 3.797], [12.967, 6.197, 0.308], [12.24, 6.558, 3.03], [13.861, 7.057, 6.251], [6.542, 7.345, 6.911], [1.24, 0.485, 13.935], [2.993, 10.017, 6.451], [6.673, 13.135, 9.566], [10.15, 5.389, 5.651], [10.245, 13.319, 9.043], [9.599, 0.078, 5.611], [14.069, 10.718, 12.356], [6.208, 11.927, 2.005], [12.325, 10.448, 1.679], [1.631, 9.111, 2.732], [4.59, 10.305, 0.416], [7.799, 2.533, 10.462], [5.915, 1.039, 7.091], [12.723, 9.721, 8.454], [2.214, 5.807, 8.83], [8.931, 13.458, 13.806], [11.81, 2.38, 2.88], [2.368, 13.322, 3.708], [4.229, 2.61, 1.381], [10.182, 10.707, 7.946], [13.101, 11.126, 4.848], [2.161, 9.272, 9.031], [6.917, 12.332, 12.305], [14.05, 0.417, 10.471], [9.386, 11.872, 4.051], [0.119, 12.817, 6.829], [10.223, 7.646, 13.496], [3.66, 7.199, 2.859], [7.518, 10.736, 5.736], [11.933, 5.837, 9.304], [9.404, 8.587, 3.008], [5.756, 6.812, 10.903], [5.284, 12.044, 4.561], [8.616, 3.454, 7.028], [11.319, 3.887, 12.797], [11.942, 13.313, 1.963], [10.516, 2.102, 10.678], [5.518, 2.005, 4.491], [0.872, 4.311, 0.998]]}}, "run_times": ["a learned potential's quench at 0.5 K/ps in LAMMPS, 4 melts to a run, 4 runs (400 atoms): 4,092 to 5,140 s each on 4 vCPUs (AMD EPYC, Intel Xeon).", "a learned potential's quench of 6 small cells in LAMMPS (81 atoms): 192 s on 4 vCPUs (AMD EPYC).", "r²SCAN-D3 relaxation, 6 runs (81 to 82 atoms): 263 to 586 s each on 16 vCPUs (AMD EPYC, Intel Xeon).", "r²SCAN-D3 single point, 6 runs (81 to 82 atoms): 9 to 17 s each on 16 vCPUs (AMD EPYC, Intel Xeon).", "HSE06 single point, 6 runs (81 to 82 atoms): 30 to 88 s each on 16 vCPUs (AMD EPYC, Intel Xeon)."]}